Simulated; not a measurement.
{"material": "P4/nmm CaHI(001) on P4₂/mnm ZnSb₂O₆(100)", "family": "junctions of semiconductors and insulators", "design": {"substrate": "ZnSb2O6", "film": "CaHI", "fit": 1}, "method": "One abrupt interface between two stoichiometric slabs in vacuum, at 0 K, with the film strained to the substrate. Indices are on the axes of each space group's standard setting. Each crystal was relaxed beforehand in r²SCAN+rVV10 in VASP. The learned potential PET-MAD ranked its faces and endings, and with D3 chose the arrangement, and but for magnetic metals and some other magnets set the film's thinning and inner displacements and each slab's far face, which DFT holds as they are. r²SCAN+rVV10 in our DFT code (PAW, 480 eV, dipole correction) relaxed up to 6 Å on each side of the interface, and the same atoms of each slab alone, for up to three pairs of endings. The values are those of the pair with the highest work of separation less the cost of its two cuts, which is the potential's less what the bare slabs gain in DFT. Band edges are those of the unstrained bulk crystals in HSE06, plus any spin–orbit shift from r²SCAN in VASP, lined up by the atoms' potentials in each slab's middle, and followed to the interface along any field there.", "check_against_measurements": {"summary": "The valence offsets were compared with published measurements on 103 pairs, whatever face was measured, and the conduction offsets on 40, many of them derived from measured gaps. They were 0.91 and 0.93 eV off (root mean square). Half of the valence offsets were within 0.38 eV, but 19 missed by over 1 eV, and the worst by 3.9 eV. Sorted afterwards, those with a face that is said to be made neutral by a partly filled plane, or with a warning of a field, did no better than predicting no change, and those with a gap of over 6 eV were about 1.2 eV off. The work and the dipole are unchecked. About a fifth of the library was added after this comparison: most of its magnets, ordered alloys and semimetals, every crystal of over 24 atoms, and those with Pr, Nd or a noble gas.", "properties": {"valence offset": {"bar": "missed, with a mean error in a change of 0.92 eV, against a bar of 0.35 and 1.76 for predicting no change", "least_change_taken_as_resolved": "0.95 eV"}, "conduction offset": {"bar": "missed, with a mean error in a change of 0.70 eV, against a bar of 0.35 and 1.42 for predicting no change", "least_change_taken_as_resolved": "0.95 eV"}}}, "warnings": ["Nothing tests how far the two crystals would react in time, or whether this interface could be grown. Other faces, endings or oxygen contents can give very different values."], "substrate": {"formula": "ZnSb2O6", "space_group": "P4_2/mnm", "lattice_lengths_A": [4.668, 4.668, 9.299], "face": "(100)", "cells_in_the_ending": 1, "outer_planes_before_relaxing": "O₃, ZnSb₂ at 0.9 Å, O₃ at 1.8 Å, O₃ at 2.3 Å", "on_the_relaxed_bare_face": "each element's outermost atom lies at a depth of 0.0 Å for O, 0.8 Å for Zn and 1.1 Å for Sb", "hse06_gap_eV": 2.81, "r2scan_rvv10_gap_without_spin_orbit_coupling_eV": 1.65, "spin_orbit_coupling_included": true, "bare_ionisation_energy_eV": 9.42, "bare_electron_affinity_eV": 6.61}, "film": {"formula": "CaHI", "space_group": "P4/nmm", "lattice_lengths_A": [4.012, 4.012, 8.758], "face": "(001)", "cells_in_the_ending": 1, "outer_planes_before_relaxing": "I, Ca at 1.6 Å, H₂ at 2.8 Å", "on_the_relaxed_bare_face": "each element's outermost atom lies at a depth of 0.0 Å for I, 1.5 Å for Ca and 2.7 Å for H", "note": "The lattice lengths are the unstrained crystal's, and the bare levels the strained film's.", "hse06_gap_eV": 3.91, "r2scan_rvv10_gap_without_spin_orbit_coupling_eV": 3.6, "spin_orbit_coupling_included": true, "bare_ionisation_energy_eV": 6.65, "bare_electron_affinity_eV": 2.74}, "fit": "5 cells of CaHI(001) on 2 of ZnSb₂O₆(100), with [2-10] along [001], in 86.8 Å² and 234 atoms; the film is strained by +4.1% and +3.7% in the plane and −4.8% along its normal", "values": {"valence_offset_eV": 2.4, "conduction_offset_eV": 3.5, "work_of_separation_J_per_m2": 0.21, "shortest_distance_across_A": 3.03, "interface_dipole_eV": -0.37, "alignment": "staggered (type II), with the lower conduction edge in ZnSb₂O₆ and the higher valence edge in CaHI"}, "standard_errors": {}, "definitions": {"valence_offset_eV": "The film's valence edge less the substrate's.", "conduction_offset_eV": "The film's conduction edge less the substrate's.", "work_of_separation_J_per_m2": "The energy to part the interface into two relaxed slabs, with the film still strained.", "shortest_distance_across_A": "The shortest distance between an atom of the substrate and one of the film.", "interface_dipole_eV": "How far joining raises the film's levels against the substrate's, from where a common vacuum level puts them."}, "search": ["the learned potential PET-MAD, with D3's dispersion, relaxed 32 placings, and has a work of separation of 0.33 J/m² for this one", "ZnSb₂O₆ ends, before relaxing and in one cell of its face, in O₃, ZnSb₂ at 0.9 Å, O₃ at 1.8 Å, O₃ at 2.3 Å", "CaHI ends, before relaxing and in one cell of its face, in I, Ca at 1.6 Å, H₂ at 2.8 Å"], "other_endings": [], "bonding": "shortest distance across 3.03 Å (I–O, the film's atom first); contacts within 1.17 times their covalent radii and 0.7 Å of both atoms' shortest: none", "structure": {"cell_A": [[0.0, 9.299, 0.0], [-9.335, 0.0, 0.0], [0.0, 0.0, 57.6]], "symbols": "O O O Zn Sb Sb O O O O O O Zn Sb Sb O O O O O O Zn Sb Sb O O O O O O Zn Sb Sb O O O O O O Zn Sb Sb O O O O O O Zn Sb Sb O O O O O O Zn Sb Sb O O O O O O Zn Sb Sb O O O O O O Zn Sb Sb O O O O O O Zn Sb Sb O O O O O O Zn Sb Sb O O O O O O Zn Sb Sb O O O O O O Zn Sb Sb O O O O O O Zn Sb Sb O O O O O O Zn Sb Sb O O O O O O Zn Sb Sb O O O I Ca H H Ca I I Ca H H Ca I I Ca H H Ca I I Ca H H Ca I I Ca H H Ca I I Ca H H Ca I I Ca H H Ca I I Ca H H Ca I I Ca H H Ca I I Ca H H Ca I I Ca H H Ca I I Ca H H Ca I I Ca H H Ca I I Ca H H Ca I I Ca H H Ca I", "substrate_atoms": 144, "positions_from_the_learned_potential_A": [[-1.72, 6.35, 7.16], [-1.72, 2.95, 7.16], [-1.56, 0.0, 7.32], [-2.1, 4.65, 8.0], [-2.28, 1.57, 8.31], [-2.28, 7.73, 8.31], [-3.38, 9.3, 9.03], [-3.43, 3.0, 9.1], [-3.43, 6.3, 9.1], [-1.0, 7.72, 9.78], [-1.0, 1.58, 9.78], [-0.96, 4.65, 9.73], [-4.64, 0.0, 10.66], [-4.68, 6.2, 10.61], [-4.68, 3.1, 10.61], [-3.78, 4.65, 11.48], [-3.72, 1.61, 11.53], [-3.72, 7.69, 11.53], [-1.4, 6.25, 12.04], [-1.4, 3.05, 12.04], [-1.44, 0.0, 12.09], [-2.33, 4.65, 12.96], [-2.33, 1.56, 12.96], [-2.33, 7.74, 12.96], [-3.22, 0.0, 13.85], [-3.26, 3.04, 13.89], [-3.26, 6.26, 13.89], [-0.93, 7.69, 14.37], [-0.93, 1.61, 14.37], [-0.88, 4.65, 14.41], [-4.67, 0.0, 15.3], [-4.67, 6.21, 15.3], [-4.67, 3.09, 15.3], [-3.78, 4.65, 16.18], [-3.74, 1.61, 16.23], [-3.74, 7.69, 16.23], [-1.4, 6.26, 16.7], [-1.4, 3.04, 16.7], [-1.45, 0.0, 16.74], [-2.33, 4.65, 17.63], [-2.33, 1.56, 17.63], [-2.33, 7.74, 17.63], [-3.22, 0.0, 18.51], [-3.26, 3.04, 18.56], [-3.26, 6.26, 18.56], [-0.93, 7.69, 19.03], [-0.93, 1.61, 19.03], [-0.88, 4.65, 19.08], [-4.67, 0.0, 19.96], [-4.67, 6.21, 19.96], [-4.67, 3.09, 19.96], [-3.78, 4.65, 20.86], [-3.74, 1.6, 20.9], [-3.74, 7.7, 20.9], [-1.38, 6.26, 21.41], [-1.38, 3.03, 21.42], [-1.44, 0.0, 21.46], [-2.3, 4.65, 22.24], [-2.36, 1.55, 22.31], [-2.35, 7.75, 22.31], [-3.29, 9.29, 23.22], [-3.33, 3.07, 23.17], [-3.31, 6.23, 23.18], [-1.08, 7.67, 23.83], [-1.11, 1.64, 23.83], [-1.04, 4.65, 23.91], [-4.49, 9.29, 24.88], [-4.61, 6.22, 24.62], [-4.62, 3.08, 24.61], [-3.86, 4.65, 25.59], [-4.12, 1.7, 25.8], [-4.11, 7.59, 25.82], [-6.39, 6.35, 7.16], [-6.39, 2.95, 7.16], [-6.22, 0.0, 7.32], [-6.76, 4.65, 8.0], [-6.95, 1.57, 8.31], [-6.95, 7.73, 8.31], [-8.05, 9.3, 9.03], [-8.09, 3.0, 9.1], [-8.09, 6.3, 9.1], [-5.67, 7.72, 9.78], [-5.67, 1.58, 9.78], [-5.62, 4.65, 9.73], [-9.3, 0.0, 10.66], [-0.02, 6.2, 10.61], [-0.02, 3.1, 10.61], [-8.45, 4.65, 11.48], [-8.39, 1.61, 11.53], [-8.39, 7.69, 11.53], [-6.06, 6.25, 12.04], [-6.06, 3.05, 12.04], [-6.11, 0.0, 12.09], [-7.0, 4.65, 12.96], [-7.0, 1.56, 12.96], [-7.0, 7.74, 12.96], [-7.89, 0.0, 13.85], [-7.93, 3.04, 13.89], [-7.93, 6.26, 13.89], [-5.6, 7.69, 14.37], [-5.6, 1.61, 14.37], [-5.55, 4.65, 14.41], [0.0, 0.0, 15.3], [0.0, 6.21, 15.3], [0.0, 3.09, 15.3], [-8.45, 4.65, 16.18], [-8.41, 1.61, 16.23], [-8.41, 7.69, 16.23], [-6.07, 6.26, 16.7], [-6.07, 3.04, 16.7], [-6.12, 0.0, 16.74], [-7.0, 4.65, 17.63], [-7.0, 1.56, 17.63], [-7.0, 7.74, 17.63], [-7.89, 0.0, 18.51], [-7.93, 3.04, 18.56], [-7.93, 6.26, 18.56], [-5.6, 7.69, 19.03], [-5.6, 1.61, 19.03], [-5.55, 4.65, 19.08], [0.0, 0.0, 19.96], [0.0, 6.21, 19.96], [0.0, 3.09, 19.96], [-8.45, 4.65, 20.85], [-8.4, 1.6, 20.9], [-8.4, 7.69, 20.9], [-6.05, 6.26, 21.42], [-6.04, 3.04, 21.41], [-6.11, 9.29, 21.45], [-6.97, 4.65, 22.25], [-7.01, 1.55, 22.3], [-7.02, 7.75, 22.32], [-7.95, 9.3, 23.2], [-7.98, 3.08, 23.16], [-7.98, 6.23, 23.21], [-5.74, 7.67, 23.83], [-5.76, 1.63, 23.82], [-5.73, 4.65, 23.93], [-9.19, 9.27, 24.83], [-9.29, 6.21, 24.64], [-9.28, 3.07, 24.59], [-8.57, 4.62, 25.64], [-8.71, 1.66, 25.7], [-8.8, 7.6, 25.82], [-0.2, 8.47, 50.44], [-8.6, 1.96, 48.91], [-1.13, 1.03, 47.77], [-7.67, 0.1, 47.77], [-0.2, 8.47, 46.62], [-8.6, 1.96, 45.13], [-0.2, 8.47, 42.07], [-8.6, 1.96, 40.58], [-1.13, 1.03, 39.43], [-7.66, 0.1, 39.43], [-0.2, 8.47, 38.28], [-8.6, 1.96, 36.79], [-0.2, 8.47, 33.73], [-8.6, 1.96, 32.15], [-1.15, 1.02, 31.13], [-7.65, 0.07, 31.12], [-0.19, 8.45, 29.91], [-8.59, 1.98, 28.68], [-5.8, 1.03, 50.44], [-4.87, 3.82, 48.91], [-6.73, 2.89, 47.77], [-3.94, 1.96, 47.77], [-5.8, 1.03, 46.62], [-4.86, 3.82, 45.13], [-5.8, 1.03, 42.07], [-4.86, 3.82, 40.58], [-6.73, 2.89, 39.43], [-3.93, 1.96, 39.43], [-5.8, 1.03, 38.28], [-4.86, 3.82, 36.79], [-5.8, 1.03, 33.73], [-4.87, 3.83, 32.19], [-6.72, 2.91, 31.15], [-3.92, 1.95, 31.13], [-5.78, 1.02, 29.96], [-4.9, 3.8, 28.56], [-7.67, 4.75, 50.44], [-6.73, 7.54, 48.91], [-8.6, 6.61, 47.77], [-5.8, 5.68, 47.77], [-7.66, 4.75, 46.62], [-6.73, 7.54, 45.13], [-7.66, 4.75, 42.07], [-6.73, 7.54, 40.58], [-8.6, 6.61, 39.43], [-5.8, 5.68, 39.43], [-7.66, 4.75, 38.28], [-6.73, 7.54, 36.79], [-7.66, 4.75, 33.73], [-6.73, 7.54, 32.21], [-8.61, 6.61, 31.1], [-5.81, 5.7, 31.11], [-7.67, 4.78, 29.94], [-6.72, 7.55, 28.45], [-3.93, 6.61, 50.44], [-3.0, 0.1, 48.91], [-4.87, 8.47, 47.77], [-2.07, 7.54, 47.77], [-3.93, 6.61, 46.62], [-3.0, 0.1, 45.13], [-3.93, 6.61, 42.07], [-3.0, 0.1, 40.58], [-4.87, 8.47, 39.43], [-2.06, 7.54, 39.43], [-3.93, 6.61, 38.28], [-3.0, 0.1, 36.79], [-3.93, 6.61, 33.73], [-2.99, 0.09, 32.2], [-4.85, 8.47, 31.1], [-2.06, 7.53, 31.1], [-3.93, 6.63, 29.87], [-2.94, 0.12, 28.47], [-2.06, 2.89, 50.44], [-1.13, 5.68, 48.91], [-3.0, 4.75, 47.77], [-0.2, 3.82, 47.77], [-2.06, 2.89, 46.62], [-1.13, 5.68, 45.13], [-2.06, 2.89, 42.07], [-1.13, 5.68, 40.58], [-3.0, 4.75, 39.43], [-0.2, 3.82, 39.43], [-2.06, 2.89, 38.28], [-1.13, 5.68, 36.79], [-2.06, 2.89, 33.73], [-1.15, 5.69, 32.22], [-3.01, 4.77, 31.11], [-0.22, 3.87, 31.13], [-2.07, 2.9, 29.98], [-1.17, 5.67, 28.44]], "relaxed_positions_A": [[-1.72, 6.35, 7.16], [-1.72, 2.95, 7.16], [-1.56, 0.0, 7.32], [-2.1, 4.65, 8.0], [-2.28, 1.57, 8.31], [-2.28, 7.73, 8.31], [-3.38, 9.3, 9.03], [-3.43, 3.0, 9.1], [-3.43, 6.3, 9.1], [-1.0, 7.72, 9.78], [-1.0, 1.58, 9.78], [-0.96, 4.65, 9.73], [-4.64, 0.0, 10.66], [-4.68, 6.2, 10.61], [-4.68, 3.1, 10.61], [-3.78, 4.65, 11.48], [-3.72, 1.61, 11.53], [-3.72, 7.69, 11.53], [-1.4, 6.25, 12.04], [-1.4, 3.05, 12.04], [-1.44, 0.0, 12.09], [-2.33, 4.65, 12.96], [-2.33, 1.56, 12.96], [-2.33, 7.74, 12.96], [-3.22, 0.0, 13.85], [-3.26, 3.04, 13.89], [-3.26, 6.26, 13.89], [-0.93, 7.69, 14.37], [-0.93, 1.61, 14.37], [-0.88, 4.65, 14.41], [-4.67, 0.0, 15.3], [-4.67, 6.21, 15.3], [-4.67, 3.09, 15.3], [-3.78, 4.65, 16.18], [-3.74, 1.61, 16.23], [-3.74, 7.69, 16.23], [-1.4, 6.26, 16.7], [-1.4, 3.04, 16.7], [-1.45, 0.0, 16.74], [-2.33, 4.65, 17.63], [-2.33, 1.56, 17.63], [-2.33, 7.74, 17.63], [-3.22, 0.0, 18.51], [-3.26, 3.04, 18.56], [-3.26, 6.26, 18.56], [-0.93, 7.69, 19.03], [-0.93, 1.61, 19.03], [-0.88, 4.65, 19.08], [-4.67, 0.0, 19.96], [-4.67, 6.21, 19.96], [-4.67, 3.09, 19.96], [-3.78, 4.65, 20.83], [-3.73, 1.6, 20.87], [-3.72, 7.7, 20.87], [-1.39, 6.26, 21.39], [-1.38, 3.03, 21.39], [-1.45, 0.0, 21.44], [-2.3, 4.65, 22.26], [-2.36, 1.55, 22.3], [-2.35, 7.75, 22.31], [-3.29, 9.3, 23.19], [-3.35, 3.06, 23.13], [-3.34, 6.24, 23.13], [-1.09, 7.65, 23.81], [-1.11, 1.66, 23.81], [-1.05, 4.65, 23.9], [-4.37, 9.28, 24.95], [-4.61, 6.21, 24.59], [-4.62, 3.09, 24.59], [-3.81, 4.65, 25.5], [-4.05, 1.71, 25.75], [-4.04, 7.56, 25.77], [-6.39, 6.35, 7.16], [-6.39, 2.95, 7.16], [-6.22, 0.0, 7.32], [-6.76, 4.65, 8.0], [-6.95, 1.57, 8.31], [-6.95, 7.73, 8.31], [-8.05, 9.3, 9.03], [-8.09, 3.0, 9.1], [-8.09, 6.3, 9.1], [-5.67, 7.72, 9.78], [-5.67, 1.58, 9.78], [-5.62, 4.65, 9.73], [-9.3, 0.0, 10.66], [-0.02, 6.2, 10.61], [-0.02, 3.1, 10.61], [-8.45, 4.65, 11.48], [-8.39, 1.61, 11.53], [-8.39, 7.69, 11.53], [-6.06, 6.25, 12.04], [-6.06, 3.05, 12.04], [-6.11, 0.0, 12.09], [-7.0, 4.65, 12.96], [-7.0, 1.56, 12.96], [-7.0, 7.74, 12.96], [-7.89, 0.0, 13.85], [-7.93, 3.04, 13.89], [-7.93, 6.26, 13.89], [-5.6, 7.69, 14.37], [-5.6, 1.61, 14.37], [-5.55, 4.65, 14.41], [0.0, 0.0, 15.3], [0.0, 6.21, 15.3], [0.0, 3.09, 15.3], [-8.45, 4.65, 16.18], [-8.41, 1.61, 16.23], [-8.41, 7.69, 16.23], [-6.07, 6.26, 16.7], [-6.07, 3.04, 16.7], [-6.12, 0.0, 16.74], [-7.0, 4.65, 17.63], [-7.0, 1.56, 17.63], [-7.0, 7.74, 17.63], [-7.89, 0.0, 18.51], [-7.93, 3.04, 18.56], [-7.93, 6.26, 18.56], [-5.6, 7.69, 19.03], [-5.6, 1.61, 19.03], [-5.55, 4.65, 19.08], [0.0, 0.0, 19.96], [0.0, 6.21, 19.96], [0.0, 3.09, 19.96], [-8.44, 4.65, 20.83], [-8.39, 1.6, 20.87], [-8.39, 7.69, 20.88], [-6.05, 6.26, 21.39], [-6.05, 3.04, 21.38], [-6.11, 9.29, 21.44], [-6.97, 4.65, 22.26], [-7.01, 1.55, 22.3], [-7.02, 7.74, 22.32], [-7.96, 9.3, 23.17], [-8.02, 3.07, 23.11], [-8.01, 6.24, 23.16], [-5.75, 7.64, 23.82], [-5.77, 1.66, 23.81], [-5.73, 4.65, 23.92], [-9.11, 9.28, 24.87], [-9.29, 6.21, 24.62], [-9.28, 3.08, 24.57], [-8.51, 4.63, 25.55], [-8.68, 1.68, 25.66], [-8.75, 7.6, 25.76], [-0.21, 8.47, 50.49], [-8.61, 1.97, 48.96], [-1.14, 1.04, 47.82], [-7.68, 0.1, 47.82], [-0.2, 8.47, 46.67], [-8.61, 1.96, 45.18], [-0.2, 8.47, 42.12], [-8.61, 1.97, 40.63], [-1.14, 1.04, 39.48], [-7.67, 0.1, 39.48], [-0.2, 8.47, 38.33], [-8.61, 1.96, 36.84], [-0.2, 8.47, 33.78], [-8.61, 1.96, 32.22], [-1.16, 1.01, 31.15], [-7.65, 0.06, 31.14], [-0.2, 8.45, 29.98], [-8.6, 1.97, 28.68], [-5.81, 1.03, 50.49], [-4.87, 3.82, 48.96], [-6.74, 2.9, 47.82], [-3.94, 1.96, 47.82], [-5.81, 1.04, 46.67], [-4.87, 3.82, 45.18], [-5.81, 1.03, 42.12], [-4.87, 3.83, 40.63], [-6.74, 2.9, 39.48], [-3.94, 1.96, 39.48], [-5.81, 1.04, 38.33], [-4.87, 3.82, 36.84], [-5.81, 1.03, 33.78], [-4.88, 3.83, 32.27], [-6.72, 2.91, 31.17], [-3.93, 1.96, 31.14], [-5.79, 1.02, 30.02], [-4.95, 3.8, 28.51], [-7.67, 4.75, 50.49], [-6.74, 7.54, 48.96], [-8.61, 6.62, 47.82], [-5.81, 5.68, 47.82], [-7.67, 4.76, 46.67], [-6.74, 7.54, 45.18], [-7.67, 4.75, 42.12], [-6.74, 7.55, 40.63], [-8.61, 6.62, 39.48], [-5.81, 5.68, 39.48], [-7.67, 4.76, 38.33], [-6.74, 7.54, 36.84], [-7.67, 4.75, 33.78], [-6.73, 7.54, 32.28], [-8.62, 6.61, 31.11], [-5.81, 5.7, 31.12], [-7.68, 4.78, 30.0], [-6.71, 7.56, 28.44], [-3.94, 6.61, 50.49], [-3.01, 0.11, 48.96], [-4.87, 8.48, 47.82], [-2.08, 7.54, 47.82], [-3.94, 6.61, 46.67], [-3.01, 0.1, 45.18], [-3.94, 6.61, 42.12], [-3.01, 0.11, 40.63], [-4.87, 8.48, 39.48], [-2.07, 7.54, 39.48], [-3.94, 6.61, 38.33], [-3.01, 0.1, 36.84], [-3.94, 6.61, 33.78], [-3.0, 0.09, 32.28], [-4.85, 8.47, 31.12], [-2.07, 7.52, 31.11], [-3.94, 6.63, 29.94], [-2.95, 0.13, 28.46], [-2.07, 2.89, 50.49], [-1.14, 5.68, 48.96], [-3.01, 4.76, 47.82], [-0.21, 3.82, 47.82], [-2.07, 2.9, 46.67], [-1.14, 5.68, 45.18], [-2.07, 2.89, 42.12], [-1.14, 5.69, 40.63], [-3.01, 4.76, 39.48], [-0.2, 3.82, 39.48], [-2.07, 2.9, 38.33], [-1.14, 5.68, 36.84], [-2.07, 2.89, 33.78], [-1.15, 5.69, 32.3], [-3.01, 4.77, 31.11], [-0.24, 3.88, 31.14], [-2.09, 2.9, 30.01], [-1.19, 5.65, 28.36]], "largest_force_eV_per_A": 0.032}, "notes_on_the_results": {"warnings": ["In the slab of CaHI, the elements' potentials have shifted from the bulk's by amounts that differ by 0.36 eV, and their mean places its edges."]}, "run_times": ["structure search with the learned potential PET-MAD and D3 (234 atoms): 921 s on 16 vCPUs (AMD EPYC).", "r²SCAN+rVV10 potentials and edges of a bulk crystal in our DFT code, 2 runs (6 to 18 atoms): 4 to 7 s each on 16 vCPUs (AMD EPYC).", "HSE06 band edges of a bulk crystal in our DFT code, 2 runs (6 to 18 atoms): 8 to 10 s each on 16 vCPUs (AMD EPYC).", "r²SCAN+rVV10 relaxation of a slab in our DFT code, 3 runs (90 to 234 atoms): 91 to 556 s each on 16 vCPUs (AMD EPYC).", "r²SCAN+rVV10 single point of a slab in our DFT code, 3 runs (90 to 234 atoms): 40 to 277 s each on 16 vCPUs (AMD EPYC, Intel Xeon)."]}